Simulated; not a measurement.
{"material": "R3m MoS₂(0001) on Pnma YScO₃(110)", "family": "junctions of semiconductors and insulators", "design": {"substrate": "YScO3", "film": "MoS2 R3m", "fit": 1}, "method": "One abrupt interface between two stoichiometric slabs in vacuum, at 0 K, with the film strained to the substrate. Indices are on the axes of each space group's standard setting. Each crystal was relaxed beforehand in r²SCAN+rVV10 in VASP. The learned potential PET-MAD ranked its faces and endings, and with D3 chose the arrangement, and but for magnetic metals and some other magnets set the film's thinning and inner displacements and each slab's far face, which DFT holds as they are. r²SCAN+rVV10 in our DFT code (PAW, 480 eV, dipole correction) relaxed up to 6 Å on each side of the interface, and the same atoms of each slab alone, for up to three pairs of endings. The values are those of the pair with the highest work of separation less the cost of its two cuts, which is the potential's less what the bare slabs gain in DFT. Band edges are those of the unstrained bulk crystals in HSE06, plus any spin–orbit shift from r²SCAN in VASP, lined up by the atoms' potentials in each slab's middle, and followed to the interface along any field there.", "check_against_measurements": {"summary": "The valence offsets were compared with published measurements on 103 pairs, whatever face was measured, and the conduction offsets on 40, many of them derived from measured gaps. They were 0.91 and 0.93 eV off (root mean square). Half of the valence offsets were within 0.38 eV, but 19 missed by over 1 eV, and the worst by 3.9 eV. Sorted afterwards, those with a face that is said to be made neutral by a partly filled plane, or with a warning of a field, did no better than predicting no change, and those with a gap of over 6 eV were about 1.2 eV off. The work and the dipole are unchecked. About a fifth of the library was added after this comparison: most of its magnets, ordered alloys and semimetals, every crystal of over 24 atoms, and those with Pr, Nd or a noble gas.", "properties": {"valence offset": {"bar": "missed, with a mean error in a change of 0.92 eV, against a bar of 0.35 and 1.76 for predicting no change", "least_change_taken_as_resolved": "0.95 eV"}, "conduction offset": {"bar": "missed, with a mean error in a change of 0.70 eV, against a bar of 0.35 and 1.42 for predicting no change", "least_change_taken_as_resolved": "0.95 eV"}}}, "known_limit": "Our DFT code often warns that a k-mesh, which is shifted off Γ, lacks the crystal's symmetry. For 107 bulk crystals with that warning, the HSE06 gaps were within 0.1 eV of VASP's. Its effect on the slabs is untested.", "warnings": ["Nothing tests how far the two crystals would react in time, or whether this interface could be grown. Other faces, endings or oxygen contents can give very different values."], "caution": "Some of these results are doubtful; see the notes after them.", "substrate": {"formula": "YScO3", "space_group": "Pnma", "lattice_lengths_A": [5.715, 7.888, 5.417], "face": "(110)", "cells_in_the_ending": 1, "outer_planes_before_relaxing": "Y, O₂ at 0.5 Å, O at 0.9 Å, Sc₂ at 1.5 Å (the cut goes through a plane of YO₃, and leaves it partly filled, with O₂)", "on_the_relaxed_bare_face": "each element's outermost atom lies at a depth of 0.0 Å for Y, 0.1 Å for O and 1.2 Å for Sc", "hse06_gap_eV": 6.3, "r2scan_rvv10_gap_without_spin_orbit_coupling_eV": 5.03, "spin_orbit_coupling_included": true, "bare_ionisation_energy_eV": 5.86, "bare_electron_affinity_eV": -0.44}, "film": {"formula": "MoS2", "space_group": "R3m", "lattice_lengths_A": [3.178, 3.178, 18.608], "face": "(0001)", "cells_in_the_ending": 1, "outer_planes_before_relaxing": "S, Mo at 1.6 Å", "on_the_relaxed_bare_face": "each element's outermost atom lies at a depth of 0.0 Å for S and 1.6 Å for Mo", "note": "The lattice lengths are the unstrained crystal's, and the bare levels the strained film's.", "hse06_gap_eV": 1.41, "r2scan_rvv10_gap_without_spin_orbit_coupling_eV": 1.02, "spin_orbit_coupling_included": true, "bare_ionisation_energy_eV": 5.75, "bare_electron_affinity_eV": 4.34}, "fit": "6 cells of MoS₂(0001) on 1 of YScO₃(110), with [10-10] along [001], in 52.8 Å² and 152 atoms; the film is strained by +2.2% and −1.6% in the plane and +0.3% along its normal", "values": {"valence_offset_eV": 0.48, "conduction_offset_eV": -4.41, "work_of_separation_J_per_m2": 0.4, "shortest_distance_across_A": 3.01, "interface_dipole_eV": 0.37, "alignment": "straddling (type I), with the lower conduction edge in MoS₂ and the higher valence edge in MoS₂"}, "standard_errors": {}, "definitions": {"valence_offset_eV": "The film's valence edge less the substrate's.", "conduction_offset_eV": "The film's conduction edge less the substrate's.", "work_of_separation_J_per_m2": "The energy to part the interface into two relaxed slabs, with the film still strained.", "shortest_distance_across_A": "The shortest distance between an atom of the substrate and one of the film.", "interface_dipole_eV": "How far joining raises the film's levels against the substrate's, from where a common vacuum level puts them."}, "search": ["the learned potential PET-MAD, with D3's dispersion, relaxed 32 placings of 2 pairs of endings, and has a work of separation of 0.64 J/m² for this one", "YScO₃ ends, before relaxing and in one cell of its face, in Y, O₂ at 0.5 Å, O at 0.9 Å, Sc₂ at 1.5 Å (the cut goes through a plane of YO₃, and leaves it partly filled, with O₂)", "MoS₂ ends, before relaxing and in one cell of its face, in S, Mo at 1.6 Å"], "other_endings": ["in the same DFT with YScO₃ ending in O₂, YO at 0.7 Å, Sc₂ at 1.4 Å, YO at 2.1 Å (the cut goes through a plane of YO₃, and leaves it partly filled, with O₂), which ranks 0.13 J/m² behind: valence offset +1.80 eV, conduction offset −3.09 eV, dipole −0.02 eV and work of separation 0.37 J/m², with a bare ionisation energy of 7.58 eV for YScO₃ and S–O nearest across (its joined cell's furthest atom, of O, moved 0.58 Å)"], "bonding": "shortest distance across 3.01 Å (S–Y, the film's atom first); contacts within 1.17 times their covalent radii and 0.7 Å of both atoms' shortest: S–Y 5.7 per nm² at 3.01–3.26 Å", "structure": {"cell_A": [[5.417, 0.0, 0.0], [0.0, 9.741, 0.0], [0.0, 0.0, 56.0]], "symbols": "Y O O O Sc Sc O Y O O O O Y O Sc Sc O Y O O O O Y O Sc Sc O Y O O O O Y O Sc Sc O Y O O O O Y O Sc Sc O Y O O O O Y O Sc Sc O Y O O O O Y O Sc Sc O Y O O O O Y O Sc Sc O O O Y S Mo S S Mo S S Mo S S Mo S S Mo S S Mo S S Mo S S Mo S S Mo S S Mo S S Mo S S Mo S S Mo S S Mo S S Mo S S Mo S S Mo S S Mo S S Mo S S Mo S S Mo S S Mo S S Mo S S Mo S", "substrate_atoms": 80, "positions_from_the_learned_potential_A": [[5.35, 0.51, 6.83], [0.87, 8.28, 6.92], [3.27, 0.29, 7.0], [4.7, 2.63, 7.33], [2.88, 2.09, 8.0], [0.09, 6.87, 8.03], [1.1, 0.92, 8.59], [2.49, 8.78, 8.7], [2.05, 3.75, 8.78], [4.57, 5.41, 9.11], [1.66, 6.72, 9.16], [4.66, 8.28, 9.22], [5.42, 3.35, 9.31], [3.74, 1.37, 9.65], [5.42, 0.3, 10.3], [2.77, 5.18, 10.08], [1.65, 8.97, 10.8], [0.11, 6.92, 11.09], [0.69, 2.08, 11.13], [3.75, 3.74, 11.3], [1.1, 4.94, 11.41], [3.41, 6.6, 11.61], [2.81, 1.74, 11.68], [4.37, 9.48, 11.95], [2.71, 8.38, 12.5], [0.0, 3.51, 12.5], [1.03, 7.31, 13.08], [2.61, 5.32, 13.37], [2.01, 0.43, 13.4], [4.39, 2.05, 13.61], [1.68, 3.3, 13.71], [4.71, 4.92, 13.92], [5.31, 0.02, 13.96], [3.73, 7.78, 14.24], [0.0, 6.71, 14.82], [2.71, 1.84, 14.82], [1.68, 5.63, 15.4], [0.1, 3.65, 15.68], [0.7, 8.49, 15.71], [3.73, 0.37, 15.93], [1.03, 1.62, 16.02], [3.41, 3.24, 16.24], [2.81, 8.09, 16.27], [4.39, 6.11, 16.55], [2.71, 5.03, 17.13], [0.0, 0.16, 17.13], [1.03, 3.95, 17.71], [2.61, 1.97, 17.99], [2.01, 6.82, 18.02], [4.39, 8.44, 18.24], [1.68, 9.68, 18.34], [4.71, 1.56, 18.55], [5.31, 6.41, 18.58], [3.73, 4.43, 18.87], [0.0, 3.35, 19.45], [2.71, 8.22, 19.45], [1.65, 2.25, 20.0], [0.1, 0.26, 20.29], [0.71, 5.13, 20.32], [3.82, 6.8, 20.52], [1.04, 7.99, 20.62], [3.4, 9.66, 20.81], [2.82, 4.82, 20.89], [4.35, 2.77, 21.14], [2.71, 1.69, 21.68], [0.07, 6.55, 21.87], [1.03, 0.63, 22.28], [2.74, 8.38, 22.63], [1.96, 3.49, 22.7], [4.38, 5.02, 22.78], [1.89, 6.31, 22.8], [4.78, 7.98, 23.15], [5.22, 2.93, 23.24], [3.82, 1.04, 23.36], [0.19, 9.64, 23.97], [2.82, 4.86, 23.95], [1.99, 9.06, 24.57], [0.63, 1.71, 24.9], [3.64, 3.41, 24.94], [2.69, 1.43, 25.2], [1.81, 6.57, 49.17], [5.41, 6.57, 47.62], [1.81, 6.57, 46.07], [2.66, 4.95, 43.04], [0.84, 4.95, 41.49], [2.66, 4.95, 39.93], [0.85, 4.95, 36.82], [1.74, 6.57, 35.26], [0.85, 4.95, 33.71], [1.73, 6.56, 30.69], [5.33, 6.57, 29.13], [1.73, 6.57, 27.57], [1.81, 0.08, 49.17], [5.41, 0.08, 47.62], [1.81, 0.08, 46.07], [2.66, 8.19, 43.04], [0.84, 8.19, 41.49], [2.66, 8.2, 39.93], [0.85, 8.19, 36.82], [1.74, 0.08, 35.26], [0.85, 8.2, 33.71], [1.72, 0.07, 30.7], [5.31, 0.07, 29.16], [1.72, 0.07, 27.63], [4.51, 8.2, 49.17], [2.7, 8.2, 47.62], [4.52, 8.2, 46.07], [5.36, 6.57, 43.04], [3.55, 6.57, 41.49], [5.37, 6.57, 39.93], [3.56, 6.57, 36.82], [4.45, 8.19, 35.26], [3.56, 6.57, 33.71], [4.44, 8.18, 30.7], [2.63, 8.18, 29.14], [4.44, 8.2, 27.58], [1.81, 3.32, 49.17], [5.41, 3.32, 47.62], [1.81, 3.33, 46.07], [2.66, 1.7, 43.04], [0.84, 1.7, 41.49], [2.66, 1.7, 39.93], [0.85, 1.7, 36.82], [1.74, 3.32, 35.26], [0.85, 1.7, 33.71], [1.72, 3.34, 30.7], [5.32, 3.34, 29.14], [1.72, 3.33, 27.59], [4.51, 1.7, 49.17], [2.7, 1.7, 47.62], [4.52, 1.7, 46.07], [5.36, 0.08, 43.04], [3.55, 0.08, 41.49], [5.37, 0.08, 39.93], [3.56, 0.08, 36.82], [4.45, 1.7, 35.26], [3.56, 0.08, 33.71], [4.43, 1.71, 30.7], [2.61, 1.71, 29.16], [4.43, 1.69, 27.62], [4.51, 4.95, 49.17], [2.7, 4.95, 47.62], [4.52, 4.95, 46.07], [5.36, 3.32, 43.04], [3.55, 3.32, 41.49], [5.37, 3.32, 39.93], [3.56, 3.32, 36.82], [4.45, 4.95, 35.26], [3.56, 3.32, 33.71], [4.44, 4.95, 30.69], [2.63, 4.95, 29.13], [4.44, 4.96, 27.58]], "relaxed_positions_A": [[5.35, 0.51, 6.83], [0.87, 8.28, 6.92], [3.27, 0.29, 7.0], [4.7, 2.63, 7.33], [2.88, 2.09, 8.0], [0.09, 6.87, 8.03], [1.1, 0.92, 8.59], [2.49, 8.78, 8.7], [2.05, 3.75, 8.78], [4.57, 5.41, 9.11], [1.66, 6.72, 9.16], [4.66, 8.28, 9.22], [5.42, 3.35, 9.31], [3.74, 1.37, 9.65], [5.42, 0.3, 10.3], [2.77, 5.18, 10.08], [1.65, 8.97, 10.8], [0.11, 6.92, 11.09], [0.69, 2.08, 11.13], [3.75, 3.74, 11.3], [1.1, 4.94, 11.41], [3.41, 6.6, 11.61], [2.81, 1.74, 11.68], [4.37, 9.48, 11.95], [2.71, 8.38, 12.5], [0.0, 3.51, 12.5], [1.03, 7.31, 13.08], [2.61, 5.32, 13.37], [2.01, 0.43, 13.4], [4.39, 2.05, 13.61], [1.68, 3.3, 13.71], [4.71, 4.92, 13.92], [5.31, 0.02, 13.96], [3.73, 7.78, 14.24], [0.0, 6.71, 14.82], [2.71, 1.84, 14.82], [1.68, 5.63, 15.4], [0.1, 3.65, 15.68], [0.7, 8.49, 15.71], [3.73, 0.37, 15.93], [1.03, 1.62, 16.02], [3.41, 3.24, 16.24], [2.81, 8.09, 16.27], [4.39, 6.11, 16.55], [2.71, 5.03, 17.13], [0.0, 0.16, 17.13], [1.03, 3.95, 17.71], [2.61, 1.97, 17.99], [2.01, 6.82, 18.02], [4.39, 8.44, 18.24], [1.68, 9.68, 18.34], [4.71, 1.56, 18.55], [5.31, 6.41, 18.58], [3.73, 4.43, 18.87], [0.0, 3.35, 19.45], [2.71, 8.22, 19.45], [1.66, 2.26, 20.01], [0.1, 0.25, 20.27], [0.7, 5.13, 20.35], [3.8, 6.79, 20.55], [1.05, 7.99, 20.65], [3.4, 9.65, 20.82], [2.82, 4.81, 20.87], [4.36, 2.75, 21.15], [2.71, 1.68, 21.65], [0.06, 6.54, 21.87], [1.02, 0.63, 22.3], [2.72, 8.37, 22.62], [1.97, 3.44, 22.74], [4.38, 4.98, 22.78], [1.88, 6.3, 22.83], [4.76, 7.96, 23.18], [5.22, 2.93, 23.23], [3.82, 1.04, 23.36], [0.17, 9.63, 23.95], [2.81, 4.86, 23.92], [1.97, 9.07, 24.59], [0.57, 1.69, 24.95], [3.61, 3.45, 25.03], [2.65, 1.46, 25.13], [1.81, 6.6, 49.25], [5.41, 6.6, 47.69], [1.82, 6.6, 46.14], [2.66, 4.97, 43.11], [0.85, 4.97, 41.56], [2.67, 4.97, 40.01], [0.86, 4.97, 36.89], [1.75, 6.6, 35.34], [0.86, 4.97, 33.79], [1.7, 6.59, 30.7], [5.3, 6.6, 29.14], [1.71, 6.6, 27.58], [1.81, 0.1, 49.25], [5.41, 0.1, 47.69], [1.82, 0.1, 46.14], [2.66, 8.22, 43.11], [0.85, 8.22, 41.56], [2.67, 8.22, 40.01], [0.86, 8.22, 36.89], [1.75, 0.1, 35.34], [0.86, 8.22, 33.79], [1.7, 0.1, 30.72], [5.29, 0.1, 29.17], [1.7, 0.1, 27.64], [4.52, 8.22, 49.25], [2.7, 8.22, 47.69], [4.52, 8.22, 46.14], [5.37, 6.59, 43.11], [3.56, 6.6, 41.56], [5.37, 6.6, 40.01], [3.57, 6.59, 36.89], [4.46, 8.22, 35.34], [3.57, 6.6, 33.79], [4.41, 8.21, 30.71], [2.6, 8.22, 29.15], [4.41, 8.23, 27.59], [1.81, 3.35, 49.25], [5.41, 3.35, 47.69], [1.82, 3.35, 46.14], [2.66, 1.72, 43.11], [0.85, 1.72, 41.56], [2.67, 1.73, 40.01], [0.86, 1.72, 36.89], [1.75, 3.35, 35.34], [0.86, 1.73, 33.79], [1.69, 3.37, 30.71], [5.29, 3.36, 29.15], [1.69, 3.36, 27.6], [4.52, 1.73, 49.25], [2.7, 1.73, 47.69], [4.52, 1.73, 46.14], [5.37, 0.1, 43.11], [3.56, 0.1, 41.56], [5.37, 0.1, 40.01], [3.57, 0.1, 36.89], [4.46, 1.72, 35.34], [3.57, 0.1, 33.79], [4.41, 1.74, 30.71], [2.58, 1.73, 29.18], [4.4, 1.72, 27.62], [4.52, 4.97, 49.25], [2.7, 4.97, 47.69], [4.52, 4.98, 46.14], [5.37, 3.35, 43.11], [3.56, 3.35, 41.56], [5.37, 3.35, 40.01], [3.57, 3.35, 36.89], [4.46, 4.97, 35.34], [3.57, 3.35, 33.79], [4.41, 4.98, 30.7], [2.6, 4.98, 29.14], [4.41, 4.98, 27.59]], "largest_force_eV_per_A": 0.049}, "notes_on_the_results": {"warnings": ["YScO₃'s bare levels, and so the dipole, are those of its partly filled plane, and may be far from a real surface's. So may the line-up, where the crystals hardly bond."]}, "run_times": ["structure search with the learned potential PET-MAD and D3 (152 atoms): 154 s on 16 vCPUs (Intel Xeon).", "r²SCAN+rVV10 potentials and edges of a bulk crystal in our DFT code, 2 runs (3 to 20 atoms): 9 to 13 s each on 16 vCPUs (AMD EPYC).", "HSE06 band edges of a bulk crystal in our DFT code (20 atoms): 14 s on 60 vCPUs (AMD EPYC).", "HSE06 band edges of a bulk crystal in our DFT code (3 atoms): 17 s on 16 vCPUs (AMD EPYC).", "r²SCAN+rVV10 relaxation of a slab in our DFT code, 5 runs (72 to 152 atoms): 39 to 2,007 s each on 16 vCPUs (AMD EPYC, Intel Xeon).", "r²SCAN+rVV10 single point of a slab in our DFT code, 5 runs (72 to 152 atoms): 34 to 301 s each on 16 vCPUs (AMD EPYC, Intel Xeon)."]}